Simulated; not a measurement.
{"formula": "HfP2S8", "space_group": "P-4n2", "property": "Bader charges", "method": {"name": "r²SCAN+rVV10, with Bader's analysis of the density", "program": "our DFT code", "known_error": "In our tests on over 100 crystals, our DFT code's and VASP's mean charges of an element differed by 0.01 e in the median, and by about 0.3 e at most, in perchlorates, where our DFT code's match a calculation with all the electrons."}, "notes": ["Sites are numbered by element in the order of the structure's list, and are given only where an element's atoms differ by 0.05 e or more.", "A Bader charge is not an oxidation state: in a salt it's usually smaller, and in an alloy it also counts how the atoms share the space.", "Our own script averages the atoms' charges, and gives any maximum of the density on a bond between two like atoms of a non-metal or metalloid to those atoms.", "The values leave out spin–orbit coupling.", "The remaining notes are on the crystal's structure and ground state.", "The gap in r²SCAN+rVV10 is typically 20 to 30% too narrow, by our tests."], "values": {"mean_charges_e": {"Hf": 2.16, "P": 1.61, "S": -0.67}, "charges_of_unlike_sites_e": {"S1": -0.84, "S2": -0.55, "S3": -0.5, "S4": -0.81}, "mean_basin_volumes_Å3": {"Hf": 11.9, "P": 9.9, "S": 30.0}}, "structure": {"cell": {"a": 12.376, "c": 7.199}, "sites": [["Hf", "4f", 0.095, 0.405, 0.25], ["P", "8i", 0.0745, 0.1688, 0.0764], ["S", "8i", 0.0057, 0.7822, 0.3002], ["S", "8i", 0.0198, 0.8564, 0.8363], ["S", "8i", 0.0577, 0.5606, 0.4887], ["S", "8i", 0.1848, 0.2774, -0.0021]], "relaxed_in": "r²SCAN+rVV10", "starting_structure": "a guess, made by putting other elements into another crystal's structure, and relaxing or resizing it with learned potentials"}, "ground_state": {"method": "r²SCAN+rVV10", "program": "our DFT code", "energy_above_hull_meV_per_atom": 3, "magnetic_order": "none"}, "run_times": {"this_property": ["Our DFT code, r²SCAN+rVV10 single point with Bader charges (44 atoms, 54 k-points): 53 s on 16 vCPUs (AMD EPYC)."]}}